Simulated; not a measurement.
{"material": "Aem2 Bi₂TeO₅(100) on F-43m BeTe(110)", "family": "junctions of semiconductors and insulators", "design": {"substrate": "BeTe", "film": "Bi2TeO5", "fit": 1}, "method": "One abrupt interface between two stoichiometric slabs in vacuum, at 0 K, with the film strained to the substrate. Indices are on the axes of each space group's standard setting. Each crystal was relaxed beforehand in r²SCAN+rVV10 in VASP. The learned potential PET-MAD ranked its faces and endings, and with D3 chose the arrangement, and but for magnetic metals and some other magnets set the film's thinning and inner displacements and each slab's far face, which DFT holds as they are. r²SCAN+rVV10 in our DFT code (PAW, 480 eV, dipole correction) relaxed up to 6 Å on each side of the interface, and the same atoms of each slab alone, for up to three pairs of endings. The values are those of the pair with the highest work of separation less the cost of its two cuts, which is the potential's less what the bare slabs gain in DFT. Band edges are those of the unstrained bulk crystals in HSE06, plus any spin–orbit shift from r²SCAN in VASP, lined up by the atoms' potentials in each slab's middle, and followed to the interface along any field there.", "check_against_measurements": {"summary": "The valence offsets were compared with published measurements on 103 pairs, whatever face was measured, and the conduction offsets on 40, many of them derived from measured gaps. They were 0.91 and 0.93 eV off (root mean square). Half of the valence offsets were within 0.38 eV, but 19 missed by over 1 eV, and the worst by 3.9 eV. Sorted afterwards, those with a face that is said to be made neutral by a partly filled plane, or with a warning of a field, did no better than predicting no change, and those with a gap of over 6 eV were about 1.2 eV off. The work and the dipole are unchecked. About a fifth of the library was added after this comparison: most of its magnets, ordered alloys and semimetals, every crystal of over 24 atoms, and those with Pr, Nd or a noble gas.", "properties": {"valence offset": {"bar": "missed, with a mean error in a change of 0.92 eV, against a bar of 0.35 and 1.76 for predicting no change", "least_change_taken_as_resolved": "0.95 eV"}, "conduction offset": {"bar": "missed, with a mean error in a change of 0.70 eV, against a bar of 0.35 and 1.42 for predicting no change", "least_change_taken_as_resolved": "0.95 eV"}}}, "known_limit": "Our DFT code often warns that a k-mesh, which is shifted off Γ, lacks the crystal's symmetry. For 107 bulk crystals with that warning, the HSE06 gaps were within 0.1 eV of VASP's. Its effect on the slabs is untested.", "warnings": ["Only those faces of Bi₂TeO₅ that have small cells were tried, so it may have one of lower energy.", "Nothing tests how far the two crystals would react in time, or whether this interface could be grown. Other faces, endings or oxygen contents can give very different values."], "caution": "Some of these results are doubtful; see the notes after them.", "substrate": {"formula": "BeTe", "space_group": "F-43m", "lattice_lengths_A": [5.645, 5.645, 5.645], "face": "(110)", "cells_in_the_ending": 1, "outer_planes_before_relaxing": "BeTe, BeTe at 2.0 Å", "on_the_relaxed_bare_face": "each element's outermost atom lies at a depth of 0.0 Å for Te and 0.6 Å for Be", "hse06_gap_eV": 2.38, "r2scan_rvv10_gap_without_spin_orbit_coupling_eV": 2.3, "spin_orbit_coupling_included": true, "bare_ionisation_energy_eV": 5.42, "bare_electron_affinity_eV": 3.03}, "film": {"formula": "Bi2TeO5", "space_group": "Aem2", "lattice_lengths_A": [11.521, 16.439, 5.494], "face": "(100)", "cells_in_the_ending": 1, "outer_planes_before_relaxing": "O₂, BiTe₂ at 0.7 Å, O₂ at 1.6 Å, O₂ at 2.3 Å", "on_the_relaxed_bare_face": "each element's outermost atom lies at a depth of 0.0 Å for O, 0.6 Å for Bi and 0.7 Å for Te", "note": "The lattice lengths are the unstrained crystal's, and the bare levels the strained film's.", "hse06_gap_eV": 3.09, "r2scan_rvv10_gap_without_spin_orbit_coupling_eV": 2.47, "spin_orbit_coupling_included": true, "bare_ionisation_energy_eV": 6.15, "bare_electron_affinity_eV": 3.06}, "fit": "2 cells of Bi₂TeO₅(100) on 4 of BeTe(110), with [001] along [001], in 90.1 Å² and 208 atoms; the film is strained by +2.7% and −2.9% in the plane and +0.4% along its normal", "values": {"valence_offset_eV": -2.38, "conduction_offset_eV": -1.67, "work_of_separation_J_per_m2": 0.7, "shortest_distance_across_A": 1.56, "interface_dipole_eV": -1.65, "alignment": "staggered (type II), with the lower conduction edge in Bi₂TeO₅ and the higher valence edge in BeTe"}, "standard_errors": {}, "definitions": {"valence_offset_eV": "The film's valence edge less the substrate's.", "conduction_offset_eV": "The film's conduction edge less the substrate's.", "work_of_separation_J_per_m2": "The energy to part the interface into two relaxed slabs, with the film still strained.", "shortest_distance_across_A": "The shortest distance between an atom of the substrate and one of the film.", "interface_dipole_eV": "How far joining raises the film's levels against the substrate's, from where a common vacuum level puts them."}, "search": ["the learned potential PET-MAD, with D3's dispersion, relaxed 32 placings, and has a work of separation of 0.82 J/m² for this one", "BeTe ends, before relaxing and in one cell of its face, in BeTe, BeTe at 2.0 Å", "Bi₂TeO₅ ends, before relaxing and in one cell of its face, in O₂, BiTe₂ at 0.7 Å, O₂ at 1.6 Å, O₂ at 2.3 Å"], "other_endings": [], "bonding": "shortest distance across 1.56 Å (O–Be, the film's atom first); contacts within 1.17 times their covalent radii and 0.7 Å of both atoms' shortest: O–Be 3.3 per nm² at 1.56–1.61 Å, Te–Te 1.1 per nm² at 3.20 Å, Bi–Te 2.2 per nm² at 3.23–3.26 Å", "structure": {"cell_A": [[0.0, 5.645, 0.0], [-15.966, 0.0, 0.0], [0.0, 0.0, 56.0]], "symbols": "Be Te Be Te Be Te Be Te Be Te Be Te Be Te Be Te Be Te Be Te Be Te Be Te Be Te Be Te Be Te Be Te Be Te Be Te Be Te Be Te Be Te Be Te Be Te Be Te Be Te Be Te Be Te Be Te Be Te Be Te Be Te Be Te Be Te Be Te Be Te Be Te Be Te Be Te Be Te Be Te O O Bi Te Te O O O O O Bi Bi Bi O O O O O O Bi Bi Bi O O O O O Te Te Bi O O O O Bi Te Te O O O O O Bi Bi Bi O O O O O O Bi Bi Bi O O O O O Te Te Bi O O O O Bi Te Te O O O O O Bi Bi Bi O O O O O O Bi Bi Bi O O O O O Te Te Bi O O O O Bi Te Te O O O O O Bi Bi Bi O O O O O O Bi Bi Bi O O O O O Te Te Bi O O", "substrate_atoms": 80, "positions_from_the_learned_potential_A": [[-9.97, 2.41, 7.71], [-11.97, 1.3, 7.07], [-11.97, 0.01, 9.15], [-9.98, 4.24, 9.24], [-9.98, 2.81, 11.23], [-11.97, 1.4, 11.2], [-11.97, 0.0, 13.2], [-9.98, 4.23, 13.2], [-9.98, 2.82, 15.19], [-11.97, 1.41, 15.19], [-11.97, 0.0, 17.19], [-9.98, 4.23, 17.19], [-9.98, 2.82, 19.18], [-11.97, 1.41, 19.18], [-11.95, 5.64, 21.17], [-9.96, 4.24, 21.16], [-9.97, 2.88, 23.19], [-11.95, 1.46, 23.09], [-11.99, 0.24, 25.19], [-10.07, 4.25, 25.18], [-5.98, 2.41, 7.71], [-7.98, 1.3, 7.07], [-7.98, 0.01, 9.15], [-5.98, 4.24, 9.24], [-5.99, 2.81, 11.23], [-7.98, 1.4, 11.2], [-7.98, 0.0, 13.2], [-5.99, 4.23, 13.2], [-5.99, 2.82, 15.19], [-7.98, 1.41, 15.19], [-7.98, 0.0, 17.19], [-5.99, 4.23, 17.19], [-5.99, 2.82, 19.18], [-7.98, 1.41, 19.18], [-7.98, 0.02, 21.24], [-6.0, 4.21, 21.18], [-6.0, 2.76, 23.17], [-8.0, 1.39, 23.29], [-7.96, 5.6, 25.39], [-6.0, 4.1, 25.14], [-1.99, 2.41, 7.71], [-3.99, 1.3, 7.07], [-3.99, 0.01, 9.15], [-1.99, 4.24, 9.24], [-1.99, 2.81, 11.23], [-3.99, 1.4, 11.2], [-3.99, 0.0, 13.2], [-2.0, 4.23, 13.2], [-2.0, 2.82, 15.19], [-3.99, 1.41, 15.19], [-3.99, 0.0, 17.19], [-2.0, 4.23, 17.19], [-2.0, 2.82, 19.18], [-3.99, 1.41, 19.18], [-4.02, 5.64, 21.22], [-2.02, 4.23, 21.15], [-2.07, 2.74, 23.09], [-4.02, 1.33, 23.27], [-4.0, 5.5, 25.37], [-1.96, 4.11, 25.07], [-13.97, 2.41, 7.71], [-15.96, 1.3, 7.07], [-15.96, 0.01, 9.15], [-13.97, 4.24, 9.24], [-13.97, 2.81, 11.23], [-15.96, 1.4, 11.2], [0.0, 0.0, 13.2], [-13.97, 4.23, 13.2], [-13.97, 2.82, 15.19], [-15.97, 1.41, 15.19], [-15.97, 0.0, 17.19], [-13.97, 4.23, 17.19], [-13.97, 2.82, 19.18], [0.0, 1.41, 19.18], [-0.01, 5.63, 21.15], [-13.97, 4.25, 21.12], [-13.92, 2.83, 23.09], [-0.0, 1.46, 23.09], [-15.96, 5.29, 24.59], [-13.93, 4.25, 25.04], [-11.94, 0.68, 48.92], [-15.25, 0.7, 48.93], [-13.59, 2.11, 48.36], [-10.84, 4.99, 48.22], [-0.37, 4.99, 48.21], [-12.07, 3.81, 47.43], [-15.08, 3.82, 47.45], [-10.27, 0.21, 46.65], [-0.91, 0.19, 46.63], [-13.61, 1.49, 46.4], [-13.58, 5.19, 45.37], [-10.95, 2.18, 45.22], [-0.23, 2.16, 45.23], [-12.16, 0.59, 44.17], [-15.01, 0.57, 44.16], [-1.61, 3.89, 43.95], [-1.61, 1.06, 43.97], [-15.01, 3.39, 43.76], [-12.16, 3.41, 43.74], [-0.22, 4.97, 42.68], [-10.95, 5.01, 42.7], [-13.57, 2.38, 42.53], [-13.63, 4.32, 41.54], [-0.9, 3.04, 41.22], [-10.24, 3.12, 41.16], [-15.07, 1.03, 40.51], [-12.14, 1.01, 40.53], [-0.39, 2.11, 39.69], [-10.85, 2.12, 39.71], [-13.61, 5.03, 39.59], [-15.24, 3.47, 38.96], [-11.94, 3.44, 38.94], [-11.94, 0.62, 37.41], [-15.24, 0.64, 37.39], [-13.61, 2.21, 36.77], [-10.85, 4.94, 36.65], [-0.39, 4.93, 36.66], [-12.13, 3.83, 35.82], [-15.06, 3.86, 35.84], [-10.24, 0.31, 35.19], [-0.9, 0.22, 35.13], [-13.63, 1.49, 34.82], [-13.57, 5.2, 33.82], [-10.95, 2.18, 33.65], [-0.22, 2.15, 33.67], [-12.16, 0.59, 32.61], [-15.01, 0.57, 32.59], [-1.61, 3.89, 32.39], [-1.61, 1.06, 32.4], [-14.98, 3.43, 32.26], [-12.1, 3.35, 32.08], [-0.13, 4.98, 31.15], [-10.95, 5.09, 31.2], [-13.62, 2.51, 30.86], [-13.74, 4.6, 30.26], [-0.69, 2.71, 29.83], [-11.68, 3.56, 28.37], [-15.71, 0.35, 28.49], [-11.89, 0.91, 29.1], [-0.16, 2.14, 28.11], [-11.03, 1.91, 27.73], [-13.51, 4.95, 28.18], [-14.37, 2.79, 28.25], [-12.18, 1.16, 26.4], [-3.96, 3.5, 48.92], [-7.27, 3.52, 48.93], [-5.61, 4.93, 48.36], [-2.85, 2.17, 48.22], [-8.35, 2.17, 48.21], [-4.09, 0.99, 47.43], [-7.1, 1.0, 47.45], [-2.29, 3.03, 46.65], [-8.89, 3.01, 46.63], [-5.62, 4.31, 46.4], [-5.6, 2.36, 45.37], [-2.96, 5.0, 45.22], [-8.22, 4.98, 45.23], [-4.17, 3.41, 44.17], [-7.03, 3.39, 44.16], [-9.6, 1.06, 43.95], [-9.59, 3.88, 43.97], [-7.02, 0.57, 43.76], [-4.17, 0.59, 43.74], [-8.2, 2.15, 42.68], [-2.97, 2.19, 42.7], [-5.59, 5.21, 42.53], [-5.64, 1.5, 41.54], [-8.89, 0.22, 41.22], [-2.26, 0.3, 41.16], [-7.08, 3.86, 40.51], [-4.15, 3.83, 40.53], [-8.37, 4.93, 39.69], [-2.87, 4.94, 39.71], [-5.63, 2.21, 39.59], [-7.26, 0.64, 38.96], [-3.96, 0.62, 38.94], [-3.96, 3.44, 37.41], [-7.26, 3.47, 37.39], [-5.63, 5.03, 36.77], [-2.87, 2.12, 36.65], [-8.37, 2.11, 36.66], [-4.15, 1.01, 35.82], [-7.08, 1.03, 35.84], [-2.26, 3.13, 35.19], [-8.88, 3.05, 35.13], [-5.64, 4.32, 34.82], [-5.59, 2.38, 33.82], [-2.97, 5.01, 33.65], [-8.2, 4.97, 33.67], [-4.17, 3.41, 32.61], [-7.03, 3.39, 32.59], [-9.6, 1.06, 32.39], [-9.59, 3.88, 32.4], [-7.01, 0.61, 32.18], [-4.22, 0.69, 32.22], [-8.1, 2.14, 31.15], [-2.93, 2.25, 31.2], [-5.51, 5.36, 30.85], [-5.91, 1.64, 29.92], [-8.66, 0.14, 29.65], [-3.38, 0.12, 29.65], [-6.71, 4.06, 28.6], [-3.84, 3.34, 28.35], [-8.42, 4.76, 28.11], [-2.84, 4.93, 28.07], [-5.64, 2.23, 27.86], [-7.87, 0.49, 26.88], [-3.94, 0.34, 26.88]], "relaxed_positions_A": [[-9.97, 2.41, 7.71], [-11.97, 1.3, 7.07], [-11.97, 0.01, 9.15], [-9.98, 4.24, 9.24], [-9.98, 2.81, 11.23], [-11.97, 1.4, 11.2], [-11.97, 0.0, 13.2], [-9.98, 4.23, 13.2], [-9.98, 2.82, 15.19], [-11.97, 1.41, 15.19], [-11.97, 0.0, 17.19], [-9.98, 4.23, 17.19], [-9.98, 2.82, 19.18], [-11.97, 1.41, 19.18], [-11.95, 5.64, 21.16], [-9.96, 4.24, 21.18], [-9.97, 2.86, 23.19], [-11.95, 1.46, 23.09], [-12.02, 0.27, 25.19], [-10.1, 4.24, 25.22], [-5.98, 2.41, 7.71], [-7.98, 1.3, 7.07], [-7.98, 0.01, 9.15], [-5.98, 4.24, 9.24], [-5.99, 2.81, 11.23], [-7.98, 1.4, 11.2], [-7.98, 0.0, 13.2], [-5.99, 4.23, 13.2], [-5.99, 2.82, 15.19], [-7.98, 1.41, 15.19], [-7.98, 0.0, 17.19], [-5.99, 4.23, 17.19], [-5.99, 2.82, 19.18], [-7.98, 1.41, 19.18], [-7.98, 0.02, 21.24], [-6.0, 4.21, 21.19], [-6.0, 2.78, 23.18], [-8.01, 1.39, 23.31], [-7.97, 5.6, 25.43], [-5.99, 4.13, 25.16], [-1.99, 2.41, 7.71], [-3.99, 1.3, 7.07], [-3.99, 0.01, 9.15], [-1.99, 4.24, 9.24], [-1.99, 2.81, 11.23], [-3.99, 1.4, 11.2], [-3.99, 0.0, 13.2], [-2.0, 4.23, 13.2], [-2.0, 2.82, 15.19], [-3.99, 1.41, 15.19], [-3.99, 0.0, 17.19], [-2.0, 4.23, 17.19], [-2.0, 2.82, 19.18], [-3.99, 1.41, 19.18], [-4.02, 5.64, 21.21], [-2.02, 4.23, 21.16], [-2.07, 2.75, 23.09], [-4.03, 1.34, 23.27], [-3.97, 5.53, 25.38], [-1.97, 4.11, 25.09], [-13.97, 2.41, 7.71], [-15.96, 1.3, 7.07], [-15.96, 0.01, 9.15], [-13.97, 4.24, 9.24], [-13.97, 2.81, 11.23], [-15.96, 1.4, 11.2], [0.0, 0.0, 13.2], [-13.97, 4.23, 13.2], [-13.97, 2.82, 15.19], [-15.97, 1.41, 15.19], [-15.97, 0.0, 17.19], [-13.97, 4.23, 17.19], [-13.97, 2.82, 19.18], [0.0, 1.41, 19.18], [-0.01, 5.62, 21.14], [-13.97, 4.26, 21.14], [-13.92, 2.84, 23.09], [-0.0, 1.46, 23.1], [-15.97, 5.3, 24.6], [-13.95, 4.26, 25.08], [-11.92, 0.68, 48.86], [-15.23, 0.69, 48.86], [-13.57, 2.11, 48.29], [-10.82, 4.98, 48.15], [-0.35, 4.98, 48.14], [-12.05, 3.81, 47.36], [-15.06, 3.82, 47.38], [-10.25, 0.21, 46.59], [-0.88, 0.19, 46.56], [-13.59, 1.48, 46.33], [-13.56, 5.18, 45.3], [-10.93, 2.18, 45.15], [-0.21, 2.15, 45.16], [-12.14, 0.59, 44.1], [-14.99, 0.57, 44.09], [-1.59, 3.88, 43.88], [-1.59, 1.06, 43.9], [-14.99, 3.39, 43.69], [-12.14, 3.41, 43.67], [-0.2, 4.97, 42.62], [-10.93, 5.0, 42.63], [-13.55, 2.38, 42.46], [-13.6, 4.32, 41.47], [-0.88, 3.04, 41.15], [-10.22, 3.12, 41.1], [-15.05, 1.03, 40.44], [-12.11, 1.01, 40.47], [-0.37, 2.1, 39.62], [-10.83, 2.11, 39.64], [-13.59, 5.03, 39.52], [-15.22, 3.46, 38.89], [-11.92, 3.44, 38.87], [-11.92, 0.61, 37.34], [-15.22, 0.64, 37.33], [-13.59, 2.21, 36.7], [-10.83, 4.93, 36.58], [-0.37, 4.92, 36.59], [-12.11, 3.83, 35.75], [-15.04, 3.85, 35.78], [-10.22, 0.3, 35.13], [-0.88, 0.22, 35.06], [-13.6, 1.49, 34.75], [-13.55, 5.2, 33.75], [-10.93, 2.18, 33.59], [-0.2, 2.15, 33.6], [-12.14, 0.59, 32.54], [-14.99, 0.57, 32.53], [-1.59, 3.88, 32.32], [-1.59, 1.06, 32.33], [-14.97, 3.41, 32.19], [-12.08, 3.36, 32.05], [-0.11, 4.97, 31.08], [-10.92, 5.09, 31.14], [-13.57, 2.52, 30.8], [-13.7, 4.63, 30.27], [-0.75, 2.73, 29.72], [-11.68, 3.57, 28.44], [-15.66, 0.38, 28.48], [-11.82, 0.94, 29.07], [-0.11, 2.16, 28.05], [-11.01, 1.98, 27.7], [-13.45, 4.99, 28.18], [-14.36, 2.83, 28.3], [-12.19, 1.21, 26.43], [-3.94, 3.5, 48.86], [-7.25, 3.52, 48.86], [-5.59, 4.93, 48.29], [-2.83, 2.16, 48.15], [-8.33, 2.16, 48.14], [-4.07, 0.99, 47.36], [-7.08, 0.99, 47.38], [-2.27, 3.03, 46.59], [-8.87, 3.01, 46.56], [-5.6, 4.3, 46.33], [-5.58, 2.36, 45.3], [-2.94, 5.0, 45.15], [-8.2, 4.98, 45.16], [-4.15, 3.41, 44.1], [-7.01, 3.39, 44.09], [-9.57, 1.06, 43.88], [-9.57, 3.88, 43.9], [-7.0, 0.57, 43.69], [-4.15, 0.59, 43.67], [-8.18, 2.14, 42.62], [-2.95, 2.18, 42.63], [-5.57, 5.2, 42.46], [-5.62, 1.49, 41.47], [-8.87, 0.22, 41.15], [-2.24, 0.3, 41.1], [-7.06, 3.85, 40.44], [-4.13, 3.83, 40.47], [-8.35, 4.93, 39.62], [-2.85, 4.94, 39.64], [-5.61, 2.21, 39.52], [-7.24, 0.64, 38.89], [-3.93, 0.62, 38.87], [-3.94, 3.43, 37.34], [-7.24, 3.46, 37.33], [-5.61, 5.03, 36.7], [-2.85, 2.11, 36.58], [-8.35, 2.1, 36.59], [-4.13, 1.01, 35.75], [-7.06, 1.03, 35.78], [-2.24, 3.12, 35.13], [-8.86, 3.04, 35.06], [-5.62, 4.31, 34.75], [-5.57, 2.38, 33.75], [-2.95, 5.0, 33.59], [-8.18, 4.97, 33.6], [-4.15, 3.41, 32.54], [-7.01, 3.39, 32.53], [-9.57, 1.06, 32.32], [-9.57, 3.88, 32.33], [-6.98, 0.61, 32.15], [-4.21, 0.68, 32.18], [-8.06, 2.12, 31.07], [-2.92, 2.23, 31.12], [-5.49, 5.35, 30.8], [-5.9, 1.63, 29.9], [-8.64, 0.1, 29.69], [-3.35, 0.1, 29.66], [-6.78, 3.98, 28.6], [-3.89, 3.38, 28.36], [-8.46, 4.74, 28.14], [-2.82, 4.92, 28.06], [-5.64, 2.23, 27.8], [-7.9, 0.48, 26.95], [-3.9, 0.36, 26.91]], "largest_force_eV_per_A": 0.071}, "notes_on_the_results": {"warnings": ["The joined cell has rearranged, moving an atom of O in Bi₂TeO₅ by 2.4 Å, and another search could end elsewhere."]}, "run_times": ["structure search with the learned potential PET-MAD and D3 (208 atoms): 867 s on 16 vCPUs (AMD EPYC).", "r²SCAN+rVV10 potentials and edges of a bulk crystal in our DFT code, 2 runs (2 to 32 atoms): 4 to 11 s each on 16 vCPUs (AMD EPYC).", "HSE06 band edges of a bulk crystal in our DFT code (2 atoms): 6 s on 16 vCPUs (Intel Xeon).", "HSE06 band edges of a bulk crystal in our DFT code (32 atoms): 25 s on 60 vCPUs (AMD EPYC).", "r²SCAN+rVV10 relaxation of a slab in our DFT code, 3 runs (80 to 208 atoms): 45 to 3,730 s each on 16 vCPUs (AMD EPYC, Intel Xeon).", "r²SCAN+rVV10 single point of a slab in our DFT code, 3 runs (80 to 208 atoms): 57 to 400 s each on 16 vCPUs (AMD EPYC, Intel Xeon)."]}